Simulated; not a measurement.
{"subject": "Segregation of N to the Σ11 (332)[1-10] symmetric tilt boundary of Cu (fcc)", "series": ["Guests at the Σ11 (332)[1-10] symmetric tilt boundary of Cu (fcc), in which the guest changes", "N at the grain boundaries of Cu (fcc), in which the boundary changes", "N at the Σ11 (332)[1-10] symmetric tilt boundary of fcc metals, in which the host changes"], "method": "Plane-wave PAW r²SCAN, at a cutoff of 510 eV, with no spin–orbit coupling, zero-point energy or entropy. The periodic cell has 248 sites and one guest for every 1.20 nm² of the boundary, 10.1 Å from its images. Its size is fixed, and its second boundary, whose atoms are held, is 12.1 Å away. The learned potential PET-MAD proposed forms at the boundary from 68 starts. r²SCAN relaxed 7 of those forms, mostly the likeliest to be lowest. The perfect crystal, in a cell of 108 sites, was searched likewise. The starts had the guest both on sites and in holes, and an atom that it replaces goes to the perfect crystal. A guest beside a vacancy wasn't tried, and a large one may lie lower there. Relaxations ran to 0.015 eV/Å, looser than the program's default, on 4 k-points with a Gaussian smearing of 0.25 eV. Each energy is a single point on 21 k-points, at a smearing of 0.15 eV, with a search for lower electronic states, extrapolated to no smearing. In those the program solves a few k-points and interpolates to the rest, which isn't its default, and the search's trials take a coarser mesh. The other cells' meshes are about as dense. The other methods are such single points on r²SCAN's lowest structures, scaled to their own volume of Cu: PBEsol (480 eV, lengths × 0.9964) and RPBE (480 eV, lengths × 1.0269). Neighbours are an element's atoms up to 1.25 times as far as its nearest. A segregation energy is a form's energy less that of the guest's lowest form in the perfect crystal, so a negative one means that the boundary binds it. Whether the guest would dissolve or precipitate isn't tested.", "known_errors": "In our tests on 14 cases in metals, twice the area moved the lowest segregation energy by 0.04 eV on average (6% of the mean size, and at most 0.20 eV), and the change in the work of separation by 0.05 eV on average (5% of the mean size, and at most 0.39 eV). Harder searches on other potentials found a form over 0.05 eV lower, in the bulk or at the boundary, in none of 40 random cases, and on the faces in 1 of 40.", "lab_check": "This sort missed its lab check, of segregation energies in metals. Differences between guests' enthalpies in one metal were off by 0.43 eV, or 139% of their measured size. The median of three of our higher-energy boundaries stood for a polycrystal. Ours is the lowest site's energy at 0 K, while a measurement is made hot, and averages over many sites.", "clean_boundary": {"method": "r²SCAN", "crystal": "fcc", "sigma": 11, "disorientation_deg": 50.48, "energy_J_m2": 0.771, "excess_volume_A": 0.24, "work_of_separation_J_m2": 2.65, "roomiest_hole_radius_A": 2.02, "roomiest_hole_radius_in_the_bulk_A": 1.79, "repeat_in_coincidence_cells": 1, "found_by": "A search of 1,352 trials on interatomic potentials, ranked by the learned PET-MAD, varied the grains' slide, the boundary's number of atoms and its repeat, at the crystal's composition. r²SCAN relaxed the lowest candidates, and this is the lowest of those that ended soundly, or the simplest that ties with it."}, "in_the_perfect_crystal": [{"form": "interstitial", "r²SCAN": {"nearest_site_of_the_clean_cell_A": 1.79, "guest_to_neighbours_A": {"Cu": [1.91, 1.91, 1.91, 1.91, 1.91, 1.91]}, "guest_Voronoi_volume_A3": 7.0, "largest_move_of_the_host_A": 0.13, "guest_Bader_charge_e": -1.26}}, {"form": "off its site, with one Cu site left empty 1.6 Å away", "r²SCAN": {"site_without_the_guest": {"neighbours": "12 Cu at a mean 2.53 Å", "Voronoi_volume_A3": 11.4}, "guest_off_that_site_A": 1.63, "guest_to_neighbours_A": {"Cu": [1.88, 1.89, 1.89, 1.89, 1.98]}, "guest_Voronoi_volume_A3": 9.6, "largest_move_of_the_host_A": 0.1, "guest_Bader_charge_e": -1.16, "above_the_lowest_eV": 0.8}}], "at_the_boundary": [{"form": "interstitial, 0.5 Å from the plane", "such_places_per_nm2": 6.67, "r²SCAN": {"nearest_site_of_the_clean_cell_A": 1.99, "guest_to_neighbours_A": {"Cu": [2.05, 2.06, 2.06, 2.08, 2.09, 2.17, 2.18, 2.37]}, "guest_Voronoi_volume_A3": 8.1, "largest_move_of_the_host_A": 0.06, "guest_Bader_charge_e": -1.22, "segregation_energy_eV": -0.72}}, {"form": "interstitial, 2.3 Å from the plane", "such_places_per_nm2": 6.67, "r²SCAN": {"nearest_site_of_the_clean_cell_A": 1.61, "guest_to_neighbours_A": {"Cu": [1.91, 1.91, 1.91, 1.91, 1.97, 2.14]}, "guest_Voronoi_volume_A3": 7.7, "largest_move_of_the_host_A": 0.39, "guest_Bader_charge_e": -1.23, "segregation_energy_eV": -0.41}}, {"form": "interstitial, 2.7 Å from the plane", "such_places_per_nm2": 6.67, "r²SCAN": {"nearest_site_of_the_clean_cell_A": 1.66, "guest_to_neighbours_A": {"Cu": [1.89, 1.89, 1.95, 1.95, 2.03, 2.04]}, "guest_Voronoi_volume_A3": 7.6, "largest_move_of_the_host_A": 0.23, "guest_Bader_charge_e": -1.23, "segregation_energy_eV": -0.36}}, {"form": "interstitial, 0.5 Å from the plane", "such_places_per_nm2": 6.67, "r²SCAN": {"nearest_site_of_the_clean_cell_A": 1.7, "guest_to_neighbours_A": {"Cu": [1.9, 1.92, 1.92, 1.93, 1.94, 1.96]}, "guest_Voronoi_volume_A3": 7.3, "largest_move_of_the_host_A": 0.25, "guest_Bader_charge_e": -1.25, "segregation_energy_eV": -0.36}}, {"form": "interstitial, 0.9 Å from the plane", "such_places_per_nm2": 6.67, "r²SCAN": {"nearest_site_of_the_clean_cell_A": 1.59, "guest_to_neighbours_A": {"Cu": [1.86, 1.87, 1.95, 1.97, 1.97]}, "guest_Voronoi_volume_A3": 9.1, "largest_move_of_the_host_A": 0.28, "guest_Bader_charge_e": -1.14, "segregation_energy_eV": -0.29}}, {"form": "interstitial, 0.2 Å from the plane", "such_places_per_nm2": 6.67, "r²SCAN": {"nearest_site_of_the_clean_cell_A": 1.46, "guest_to_neighbours_A": {"Cu": [1.84, 1.85, 1.94, 1.95]}, "guest_Voronoi_volume_A3": 9.5, "largest_move_of_the_host_A": 0.38, "guest_Bader_charge_e": -1.11, "segregation_energy_eV": -0.21}}], "lowest_form": {"segregation_energy_eV": {"r²SCAN": -0.72, "PBEsol": -0.75, "RPBE": -0.5}, "agreement": "The methods agree on the sign. In r²SCAN, PBEsol and RPBE the boundary binds the guest. They span 0.25 eV, or 33% of the largest."}, "cohesion": {"method": "The cell is parted at the weakest cut that was found for the clean boundary (others may be as weak) by 13 Å of vacuum, with a dipole correction, and relaxed. The change in the work of separation is the guest's energy on the faces less that in its lowest form at the boundary (Rice and Wang's measure), so a positive one strengthens it and a negative one embrittles it. This is ideal brittle parting, with no plasticity, and it matters only as far as the guest gathers there. r²SCAN relaxed 3 of the potential's forms on the faces.", "lab_check": "This sort passed its lab check, of the sign of a guest's effect on cohesion in metals. Most of those measurements are loose, and the size of the change is unchecked.", "with_the_guest_in_its_lowest_form_on_or_just_under_either_face": {"form": "added, 0.2 Å beneath the outermost plane of a face", "r²SCAN": {"guest_to_neighbours_A": {"Cu": [1.93, 1.98, 1.98, 2.02, 2.02]}, "largest_move_of_the_host_A": 0.35, "guest_Bader_charge_e": -1.17, "change_in_work_function_eV": 0.07, "segregation_energy_eV": -1.05}, "change_in_work_of_separation_eV_per_guest": {"r²SCAN": -0.33, "PBEsol": -0.32, "RPBE": -0.36}, "at_this_coverage": {"r²SCAN": {"J_m2": -0.04, "percent_of_the_clean_work": -1.7}}, "agreement": "The methods agree on the sign. In r²SCAN, PBEsol and RPBE it lowers the work of separation of the boundary. They span 0.04 eV, or 11% of the largest."}, "with_the_guest_left_where_that_cut_finds_it": "the same form"}, "structure": {"about": "The lowest form at the boundary, relaxed in r²SCAN, in Å, from the guest outwards. The boundary is normal to z.", "cell": [[10.113, 0.0, 0.0], [5.057, 11.859, 0.0], [0.0, 0.0, 24.108]], "atoms": "N 0.00 0.00 0.00; Cu 0.01 -0.72 -1.92; Cu -1.28 -0.08 1.60; Cu 1.29 -0.09 1.60; Cu -1.28 1.30 -1.00; Cu 1.29 1.30 -0.99; Cu -1.28 -1.75 -0.09; Cu 1.29 -1.75 -0.09; Cu 0.00 2.05 1.18; Cu 0.00 -2.45 1.94; Cu -2.55 -0.71 -1.90; Cu 2.56 -0.70 -1.90; Cu -2.55 2.03 1.17; Cu 2.55 2.03 1.17; Cu 0.00 0.88 3.51; Cu 0.00 3.56 -0.91; Cu -1.26 -2.92 -2.20; Cu 1.27 -2.92 -2.20; Cu 0.00 2.37 -3.08; Cu 0.00 -3.92 -0.16; Cu -1.26 0.32 -3.71; Cu 1.27 0.31 -3.71; Cu -2.53 -2.40 1.91; Cu 2.54 -2.40 1.92; Cu -3.80 -0.09 1.58; Cu 3.80 -0.09 1.58; Cu -3.80 1.30 -0.99; Cu 3.80 1.30 -0.99; Cu -3.79 -1.75 -0.09; Cu 3.80 -1.74 -0.09; Cu -1.26 -1.34 3.80; Cu 1.27 -1.34 3.80; Cu -2.53 0.87 3.49; Cu 2.53 0.87 3.50; Cu -2.52 3.53 -0.90; Cu 2.53 3.53 -0.90; Cu 0.00 -1.84 -4.12; Cu -1.26 4.19 1.10; Cu 1.27 4.19 1.10; Cu -1.26 3.02 3.21; Cu 1.27 3.02 3.21; Cu -2.52 2.36 -3.06; Cu 2.53 2.36 -3.06; Cu -2.52 -3.90 -0.15; Cu 2.53 -3.90 -0.15; Cu -2.52 -1.84 -4.13; Cu 2.53 -1.84 -4.13; Cu -1.26 -4.65 1.98; Cu 1.27 -4.65 1.98; Cu -3.79 -2.92 -2.20; Cu 3.80 -2.92 -2.20; Cu -3.79 0.32 -3.70; Cu 3.80 0.32 -3.70; Cu -5.05 -0.69 -1.87; Cu 0.01 -3.57 4.09; Cu -1.26 4.60 -2.79; Cu 1.27 4.60 -2.79; Cu -3.79 -1.33 3.80; Cu 3.80 -1.33 3.80; Cu 5.06 2.02 1.15; Cu 0.01 -5.06 -2.49; Cu 0.01 1.36 -5.54; Cu 0.01 -0.28 5.72; Cu 3.80 4.20 1.10; Cu 3.80 3.02 3.21; Cu -1.26 1.91 5.43; Cu 1.27 1.91 5.43; Cu -5.05 -2.40 1.91; Cu 0.00 5.24 2.88; Cu -2.52 -3.57 4.07; Cu 2.53 -3.57 4.08; Cu -1.26 5.85 -0.56; Cu 1.28 5.85 -0.56; Cu -1.26 -4.02 -4.42; Cu 1.27 -4.02 -4.42; Cu -2.52 -5.06 -2.49; Cu 2.53 -5.06 -2.49; Cu 5.06 0.88 3.49; Cu -1.26 -0.76 -6.05; Cu -1.26 3.46 -5.02; Cu 1.27 -0.76 -6.05; Cu 1.27 3.46 -5.02; Cu -2.52 1.36 -5.54; Cu 2.54 1.36 -5.54; Cu 5.06 3.55 -0.91; Cu -2.53 -0.27 5.72; Cu 2.53 -0.27 5.72; Cu -3.79 -4.65 1.98; Cu 5.06 2.37 -3.08; Cu -5.05 -3.92 -0.15; Cu -2.53 5.24 2.88; Cu 2.53 5.24 2.88; Cu 0.00 4.09 5.13; Cu 3.79 4.60 -2.80; Cu -1.26 -2.47 6.03; Cu 1.27 -2.47 6.03; Cu -5.05 -1.84 -4.12; Cu -3.79 1.91 5.42; Cu 3.80 1.91 5.43; Cu 3.80 5.84 -0.58; Cu 0.00 -2.95 -6.34; Cu -2.52 4.09 5.12; Cu 2.53 4.09 5.12; Cu -3.79 -4.02 -4.42; Cu -3.79 -0.76 -6.04; Cu 3.80 -0.76 -6.04; Cu 3.79 3.46 -5.01; Cu 0.01 5.66 -4.71; Cu -5.05 -3.57 4.07; Cu -1.26 -5.62 4.70; Cu 1.27 -5.62 4.70; Cu -2.52 -2.95 -6.35; Cu 2.53 -2.95 -6.35; Cu -3.79 -2.47 6.02; Cu 3.80 -2.47 6.02; Cu -5.05 -5.06 -2.48; Cu 5.06 1.36 -5.54; Cu -5.05 -0.27 5.71; Cu 6.32 4.20 1.10; Cu 6.32 3.02 3.21; Cu -2.52 5.65 -4.71; Cu 2.53 5.65 -4.71; Cu -1.26 0.80 7.64; Cu 1.27 0.80 7.64; Cu 5.06 5.24 2.88; Cu -1.26 2.40 -7.37; Cu 1.27 2.40 -7.37; Cu 0.00 2.98 7.35; Cu 0.00 -4.57 6.54; Cu 0.01 0.34 -7.98; Cu 0.00 -1.39 7.94; Cu -6.31 -4.65 1.98; Cu -3.79 -5.62 4.70; Cu 5.06 4.09 5.13; Cu 0.01 4.55 -6.94; Cu 6.33 4.60 -2.80; Cu -2.52 2.98 7.35; Cu 2.53 2.98 7.35; Cu -2.52 -4.58 6.53; Cu 2.53 -4.58 6.54; Cu -2.52 0.34 -7.98; Cu 2.53 0.34 -7.98; Cu -2.52 -1.38 7.94; Cu 2.53 -1.39 7.94; Cu -1.26 -5.14 -6.63; Cu 1.27 -5.14 -6.64; Cu -3.79 0.80 7.64; Cu 3.80 0.80 7.64; Cu -1.26 -1.89 -8.26; Cu 1.27 -1.89 -8.26; Cu -3.79 2.39 -7.37; Cu -5.05 -2.95 -6.34; Cu 6.33 5.84 -0.58; Cu 3.80 2.40 -7.37; Cu -2.52 4.54 -6.94; Cu 2.53 4.54 -6.94; Cu -6.31 -4.02 -4.42; Cu 6.33 3.46 -5.01; Cu -1.26 5.17 7.04; Cu 1.27 5.17 7.04; Cu 5.06 5.65 -4.71; Cu -1.26 -3.54 8.38; Cu 1.27 -3.54 8.38; Cu -3.79 -5.13 -6.63; Cu -3.79 -1.89 -8.26; Cu 3.80 -1.89 -8.26; Cu 5.06 2.98 7.35; Cu -5.05 -4.57 6.53; Cu 5.06 0.34 -7.98; Cu 0.00 -4.09 -8.57; Cu -5.05 -1.38 7.94; Cu 3.80 5.17 7.04; Cu -6.31 -5.62 4.70; Cu 5.06 4.54 -6.93; Cu 0.01 1.84 9.57; Cu 0.01 3.41 -9.19; Cu -2.52 -4.09 -8.57; Cu 2.53 -4.09 -8.57; Cu -3.79 -3.53 8.37; Cu -1.26 -0.31 9.86; Cu 1.27 -0.31 9.86; Cu -2.52 1.84 9.57; Cu 2.53 1.84 9.57; Cu -2.52 3.41 -9.19; Cu 2.53 3.41 -9.19; Cu 0.01 -0.82 -10.14; Cu -1.26 4.04 9.26; Cu 1.27 4.04 9.26; Cu -1.26 1.42 -10.05; Cu 1.27 1.42 -10.05; Cu -2.52 -0.82 -10.14; Cu 2.53 -0.82 -10.14; Cu -6.32 -5.13 -6.63; Cu 0.01 -2.52 10.19; Cu -3.79 -0.31 9.86; Cu -1.26 5.62 -8.86; Cu 1.27 5.62 -8.86; Cu 3.80 -0.31 9.86; Cu 0.00 -5.59 8.98; Cu -5.05 -4.09 -8.57; Cu 6.33 5.17 7.04; Cu 3.80 4.04 9.26; Cu -2.52 -2.52 10.19; Cu 2.53 -2.52 10.20; Cu -3.79 1.42 -10.05; Cu 3.80 1.42 -10.05; Cu -2.53 -5.59 8.98; Cu 2.53 -5.59 8.98; Cu 5.06 1.84 9.57; Cu -1.26 -3.12 -10.48; Cu 1.27 -3.12 -10.48; Cu 5.06 3.41 -9.19; Cu -6.32 -3.53 8.37; Cu 3.80 5.62 -8.85; Cu -5.05 -0.82 -10.14; Cu -3.79 -3.12 -10.48; Cu -5.05 -2.52 10.19; Cu -5.05 -5.59 8.98; Cu -1.26 2.80 11.48; Cu 1.27 2.80 11.48; Cu -1.26 4.46 -10.96; Cu 1.27 4.46 -10.96; Cu 6.33 4.04 9.26; Cu 0.01 0.70 11.91; Cu -1.26 -4.51 11.06; Cu 1.27 -4.51 11.06; Cu 0.01 -5.23 -10.91; Cu -1.26 -1.47 11.96; Cu 1.27 -1.47 11.96; Cu -2.52 0.70 11.91; Cu 2.53 0.70 11.91; Cu 6.33 5.62 -8.85; Cu 0.01 5.11 11.14; Cu -2.52 -5.23 -10.91; Cu 2.53 -5.23 -10.91; Cu -3.79 2.80 11.48; Cu 3.80 2.80 11.48; Cu 3.80 4.46 -10.96; Cu -2.52 5.11 11.14; Cu 2.53 5.11 11.14; Cu -3.79 -4.51 11.06; Cu -6.31 -3.12 -10.48; Cu -3.79 -1.47 11.96; Cu 3.80 -1.47 11.96; Cu 5.06 0.70 11.91; Cu -5.05 -5.23 -10.91; Cu 5.06 5.11 11.14; Cu 6.33 4.46 -10.96; Cu -6.31 -4.51 11.06"}, "run_times": ["relaxations with the learned potential PET-MAD, which propose the guest's sites, 4 runs (108 to 248 atoms): 190 to 1,019 s each on 16 vCPUs (AMD EPYC).", "r²SCAN relaxation, 3 runs (108 to 109 atoms): 95 to 154 s each on 8 vCPUs (AMD EPYC).", "r²SCAN single point, with a search for lower electronic states, in the DFT code (108 atoms): 36 s on one H200.", "r²SCAN single point, with a search for lower electronic states, in the DFT code, 2 runs (108 to 109 atoms): 411 to 414 s each on 16 vCPUs (AMD EPYC).", "PBEsol stresses of the perfect crystal, for its lattice, in the DFT code (1 atoms): 4 s on 16 vCPUs (AMD EPYC).", "PBEsol single point, with a search for lower electronic states, in the DFT code, 2 runs (108 to 109 atoms): 22 to 26 s each on one H200.", "RPBE stresses of the perfect crystal, for its lattice, in the DFT code (1 atoms): 5 s on 16 vCPUs (AMD EPYC).", "RPBE single point, with a search for lower electronic states, in the DFT code (109 atoms): 30 s on one H200.", "RPBE single point, with a search for lower electronic states, in the DFT code, 5 runs (108 to 249 atoms): 30 to 86 s each on one H100.", "r²SCAN relaxation, 8 runs (248 to 249 atoms): 191 to 989 s each on 32 vCPUs (AMD EPYC, Intel Xeon).", "r²SCAN relaxation, 6 runs (248 to 249 atoms): 14 to 31 s each on one H100.", "r²SCAN single point, with a search for lower electronic states, in the DFT code (248 atoms): 1,528 s on 32 vCPUs (Intel Xeon).", "r²SCAN single point, with a search for lower electronic states, in the DFT code, 9 runs (248 to 249 atoms): 80 to 139 s each on one H100.", "PBEsol single point, with a search for lower electronic states, in the DFT code, 4 runs (248 to 249 atoms): 49 to 74 s each on one H100."]}